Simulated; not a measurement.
{"series": "Interstitials diffusing along the Σ11 (113)[1-10] symmetric tilt boundary of Si (diamond)", "what_changes": "the moving element or its charge", "about": "These values are gathered from the members' own records, and the series may have further members that aren't given here. A pair of members is compared in the methods that have both. The methods disagree on it if two put it in opposite orders, each by more than any stated margin, and it's otherwise too close to tell if one is within that margin. Signs are counted likewise. A percentage is null where the mean size is within the margin. Agreement between methods doesn't show that they're right.", "quantities": [{"quantity": "migration barrier in the easiest direction, in eV", "methods_and_checks": ["r²SCAN forms and saddles in the DFT code, from a learned potential's search, with the other methods as single points on those structures, scaled to their own lattices. They're at 0 K, with one defect in a small periodic cell. Each migration barrier counts from the lowest state in its own cell, so a boundary that binds the mover can have a higher one than the crystal and still carry more. A migration barrier leaves out the cost of forming the defect. A charged cell has no correction for its images. DD-PBE0 is a dielectric-dependent hybrid, whose share of exact exchange, 0.085, is one over r²SCAN's electronic permittivity of the host. Too few measurements could be compared to pass or fail our migration barriers in semiconductors. The mean error of r²SCAN was 1.39 eV for 5 activation energies of guests in polycrystalline Si, two of them of one guest (51% of their size, with 4 of ours too low). A dopant's measured one includes the cost of forming the defect that carries it, which a migration barrier doesn't. Counted instead from the dopant on its site, as we did only afterwards, As's two values are 30 and 33% too low."], "members": [{"member": "H as an interstitial, at charge +1", "r²SCAN": 0.91, "HSE06": 0.88, "DD-PBE0": 0.83, "PBEsol": 0.68}, {"member": "H as an interstitial, at charge 0", "r²SCAN": 0.83, "HSE06": 0.82, "DD-PBE0": 0.72, "PBEsol": 0.56}, {"member": "B as an interstitial, or on a site beside an interstitial Si atom, at charge +1", "r²SCAN": 1.14, "HSE06": 1.23, "DD-PBE0": 1.18, "PBEsol": 1.43}, {"member": "B as an interstitial, or on a site beside an interstitial Si atom, at charge 0", "r²SCAN": 0.97, "HSE06": 1.08, "DD-PBE0": 1.01, "PBEsol": 1.14}, {"member": "O as an interstitial, at charge 0", "r²SCAN": 2.95, "HSE06": 3.02, "DD-PBE0": 2.85, "PBEsol": 2.57}], "agreement": {"margin": 0.05, "all methods": {"on_each_member's_sign": {"agree": 5, "disagree": 0}, "on_each_pair's_order": {"agree": 10, "disagree": 0}}, "HSE06 against r²SCAN": {"on_each_member's_sign": {"agree": 5, "disagree": 0}, "on_each_pair's_order": {"agree": 10, "disagree": 0}, "mean_difference": 0.046, "mean_absolute_difference_as_percent_of_the_mean_size": 4.6, "mean_absolute_difference_in_changes_between_members_as_percent_of_their_mean_size": 8.5}, "DD-PBE0 against r²SCAN": {"on_each_member's_sign": {"agree": 5, "disagree": 0}, "on_each_pair's_order": {"agree": 10, "disagree": 0}, "mean_difference": -0.042, "mean_absolute_difference_as_percent_of_the_mean_size": 5.4, "mean_absolute_difference_in_changes_between_members_as_percent_of_their_mean_size": 9.8}, "PBEsol against r²SCAN": {"on_each_member's_sign": {"agree": 5, "disagree": 0}, "on_each_pair's_order": {"agree": 10, "disagree": 0}, "mean_difference": -0.084, "mean_absolute_difference_as_percent_of_the_mean_size": 19.7, "mean_absolute_difference_in_changes_between_members_as_percent_of_their_mean_size": 39.8}}}, {"quantity": "migration barrier in the easiest direction less the perfect crystal's, in eV", "methods_and_checks": ["r²SCAN forms and saddles in the DFT code, from a learned potential's search, with the other methods as single points on those structures, scaled to their own lattices. They're at 0 K, with one defect in a small periodic cell. Each migration barrier counts from the lowest state in its own cell, so a boundary that binds the mover can have a higher one than the crystal and still carry more. A migration barrier leaves out the cost of forming the defect. A charged cell has no correction for its images. DD-PBE0 is a dielectric-dependent hybrid, whose share of exact exchange, 0.085, is one over r²SCAN's electronic permittivity of the host. Too few measurements could be compared to pass or fail our migration barriers in semiconductors. The mean error of r²SCAN was 1.39 eV for 5 activation energies of guests in polycrystalline Si, two of them of one guest (51% of their size, with 4 of ours too low). A dopant's measured one includes the cost of forming the defect that carries it, which a migration barrier doesn't. Counted instead from the dopant on its site, as we did only afterwards, As's two values are 30 and 33% too low."], "members": [{"member": "H as an interstitial, at charge +1", "r²SCAN": 0.43, "HSE06": 0.38, "DD-PBE0": 0.37, "PBEsol": 0.37}, {"member": "H as an interstitial, at charge 0", "note": "For H as an interstitial, in the perfect crystal: in PBEsol, its lowest form has a filled level above the crystal's conduction edge, so the defect's own charge there may not be the cell's. For H as an interstitial, in the perfect crystal: in r²SCAN and PBEsol, its highest point in any direction has a filled level above the crystal's conduction edge, so the defect's own charge there may not be the cell's.", "r²SCAN": 0.44, "HSE06": 0.42, "DD-PBE0": 0.33, "PBEsol": 0.33}, {"member": "B as an interstitial, or on a site beside an interstitial Si atom, at charge +1", "r²SCAN": 0.4, "HSE06": 0.47, "DD-PBE0": 0.36, "PBEsol": 0.3}, {"member": "B as an interstitial, or on a site beside an interstitial Si atom, at charge 0", "note": "For B as an interstitial, or on a site beside an interstitial Si atom, in the perfect crystal: in r²SCAN, HSE06, DD-PBE0 and PBEsol, its lowest form has a filled level above the crystal's conduction edge, so the defect's own charge there may not be the cell's. For B as an interstitial, or on a site beside an interstitial Si atom, in the perfect crystal: in DD-PBE0, the program doubts its electronic state at its lowest form.", "r²SCAN": 0.7, "HSE06": 0.76, "DD-PBE0": 0.61, "PBEsol": 0.42}], "agreement": {"margin": 0.05, "all methods": {"on_each_member's_sign": {"agree": 4, "disagree": 0}, "on_each_pair's_order": {"agree": 2, "disagree": 1, "too_close_to_tell": 3}}, "HSE06 against r²SCAN": {"on_each_member's_sign": {"agree": 4, "disagree": 0}, "on_each_pair's_order": {"agree": 3, "disagree": 0, "too_close_to_tell": 3}, "mean_difference": 0.015, "mean_absolute_difference_as_percent_of_the_mean_size": 10.2, "mean_absolute_difference_in_changes_between_members_as_percent_of_their_mean_size": 48.4}, "DD-PBE0 against r²SCAN": {"on_each_member's_sign": {"agree": 4, "disagree": 0}, "on_each_pair's_order": {"agree": 3, "disagree": 0, "too_close_to_tell": 3}, "mean_difference": -0.075, "mean_absolute_difference_as_percent_of_the_mean_size": 15.2, "mean_absolute_difference_in_changes_between_members_as_percent_of_their_mean_size": 26.4}, "PBEsol against r²SCAN": {"on_each_member's_sign": {"agree": 4, "disagree": 0}, "on_each_pair's_order": {"agree": 2, "disagree": 0, "too_close_to_tell": 4}, "mean_difference": -0.138, "mean_absolute_difference_as_percent_of_the_mean_size": 27.9, "mean_absolute_difference_in_changes_between_members_as_percent_of_their_mean_size": 73.6}}}, {"quantity": "segregation energy of the lowest state, in eV (negative where it's bound)", "methods_and_checks": ["r²SCAN forms and saddles in the DFT code, from a learned potential's search, with the other methods as single points on those structures, scaled to their own lattices. They're at 0 K, with one defect in a small periodic cell. Each migration barrier counts from the lowest state in its own cell, so a boundary that binds the mover can have a higher one than the crystal and still carry more. A migration barrier leaves out the cost of forming the defect. A charged cell has no correction for its images. DD-PBE0 is a dielectric-dependent hybrid, whose share of exact exchange, 0.085, is one over r²SCAN's electronic permittivity of the host. Too few measurements could be compared to pass or fail our migration barriers in semiconductors. The mean error of r²SCAN was 1.39 eV for 5 activation energies of guests in polycrystalline Si, two of them of one guest (51% of their size, with 4 of ours too low). A dopant's measured one includes the cost of forming the defect that carries it, which a migration barrier doesn't. Counted instead from the dopant on its site, as we did only afterwards, As's two values are 30 and 33% too low."], "members": [{"member": "H as an interstitial, at charge 0", "note": "For H as an interstitial, in the perfect crystal: in PBEsol, its lowest form has a filled level above the crystal's conduction edge, so the defect's own charge there may not be the cell's. For H as an interstitial, in the perfect crystal: in r²SCAN and PBEsol, its highest point in any direction has a filled level above the crystal's conduction edge, so the defect's own charge there may not be the cell's.", "r²SCAN": -0.72, "HSE06": -0.72, "DD-PBE0": -0.6, "PBEsol": -0.37}, {"member": "B as an interstitial, or on a site beside an interstitial Si atom, at charge 0", "note": "For B as an interstitial, or on a site beside an interstitial Si atom, in the perfect crystal: in r²SCAN, HSE06, DD-PBE0 and PBEsol, its lowest form has a filled level above the crystal's conduction edge, so the defect's own charge there may not be the cell's. For B as an interstitial, or on a site beside an interstitial Si atom, in the perfect crystal: in DD-PBE0, the program doubts its electronic state at its lowest form.", "r²SCAN": -1.14, "HSE06": -1.22, "DD-PBE0": -1.03, "PBEsol": -0.7}, {"member": "O as an interstitial, at charge 0", "r²SCAN": -0.75, "HSE06": -0.77, "DD-PBE0": -0.74, "PBEsol": -0.7}], "agreement": {"margin": 0.05, "all methods": {"on_each_member's_sign": {"agree": 3, "disagree": 0}, "on_each_pair's_order": {"agree": 1, "disagree": 0, "too_close_to_tell": 2}}, "HSE06 against r²SCAN": {"on_each_member's_sign": {"agree": 3, "disagree": 0}, "on_each_pair's_order": {"agree": 2, "disagree": 0, "too_close_to_tell": 1}, "mean_difference": -0.0333, "mean_absolute_difference_as_percent_of_the_mean_size": 3.8, "mean_absolute_difference_in_changes_between_members_as_percent_of_their_mean_size": 19.0}, "DD-PBE0 against r²SCAN": {"on_each_member's_sign": {"agree": 3, "disagree": 0}, "on_each_pair's_order": {"agree": 2, "disagree": 0, "too_close_to_tell": 1}, "mean_difference": 0.08, "mean_absolute_difference_as_percent_of_the_mean_size": 9.2, "mean_absolute_difference_in_changes_between_members_as_percent_of_their_mean_size": 26.2}, "PBEsol against r²SCAN": {"on_each_member's_sign": {"agree": 3, "disagree": 0}, "on_each_pair's_order": {"agree": 1, "disagree": 0, "too_close_to_tell": 2}, "mean_difference": 0.28, "mean_absolute_difference_as_percent_of_the_mean_size": 32.2, "mean_absolute_difference_in_changes_between_members_as_percent_of_their_mean_size": 92.9}}}, {"quantity": "activation energy of that mover's dilute flux in the easiest direction less the perfect crystal's, in eV (with the segregation energy counted)", "methods_and_checks": ["r²SCAN forms and saddles in the DFT code, from a learned potential's search, with the other methods as single points on those structures, scaled to their own lattices. They're at 0 K, with one defect in a small periodic cell. Each migration barrier counts from the lowest state in its own cell, so a boundary that binds the mover can have a higher one than the crystal and still carry more. A migration barrier leaves out the cost of forming the defect. A charged cell has no correction for its images. DD-PBE0 is a dielectric-dependent hybrid, whose share of exact exchange, 0.085, is one over r²SCAN's electronic permittivity of the host. Too few measurements could be compared to pass or fail our migration barriers in semiconductors. The mean error of r²SCAN was 1.39 eV for 5 activation energies of guests in polycrystalline Si, two of them of one guest (51% of their size, with 4 of ours too low). A dopant's measured one includes the cost of forming the defect that carries it, which a migration barrier doesn't. Counted instead from the dopant on its site, as we did only afterwards, As's two values are 30 and 33% too low."], "members": [{"member": "H as an interstitial, at charge 0", "note": "For H as an interstitial, in the perfect crystal: in PBEsol, its lowest form has a filled level above the crystal's conduction edge, so the defect's own charge there may not be the cell's. For H as an interstitial, in the perfect crystal: in r²SCAN and PBEsol, its highest point in any direction has a filled level above the crystal's conduction edge, so the defect's own charge there may not be the cell's.", "r²SCAN": -0.27, "HSE06": -0.3, "DD-PBE0": -0.27, "PBEsol": -0.04}, {"member": "B as an interstitial, or on a site beside an interstitial Si atom, at charge 0", "note": "For B as an interstitial, or on a site beside an interstitial Si atom, in the perfect crystal: in r²SCAN, HSE06, DD-PBE0 and PBEsol, its lowest form has a filled level above the crystal's conduction edge, so the defect's own charge there may not be the cell's. For B as an interstitial, or on a site beside an interstitial Si atom, in the perfect crystal: in DD-PBE0, the program doubts its electronic state at its lowest form.", "r²SCAN": -0.44, "HSE06": -0.45, "DD-PBE0": -0.41, "PBEsol": -0.28}], "agreement": {"margin": 0.05, "all methods": {"on_each_member's_sign": {"agree": 1, "disagree": 0, "too_close_to_tell": 1}, "on_each_pair's_order": {"agree": 1, "disagree": 0}}, "HSE06 against r²SCAN": {"on_each_member's_sign": {"agree": 2, "disagree": 0}, "on_each_pair's_order": {"agree": 1, "disagree": 0}, "mean_difference": -0.02, "mean_absolute_difference_as_percent_of_the_mean_size": 5.6, "mean_absolute_difference_in_changes_between_members_as_percent_of_their_mean_size": 11.8}, "DD-PBE0 against r²SCAN": {"on_each_member's_sign": {"agree": 2, "disagree": 0}, "on_each_pair's_order": {"agree": 1, "disagree": 0}, "mean_difference": 0.015, "mean_absolute_difference_as_percent_of_the_mean_size": 4.2, "mean_absolute_difference_in_changes_between_members_as_percent_of_their_mean_size": 17.6}, "PBEsol against r²SCAN": {"on_each_member's_sign": {"agree": 1, "disagree": 0, "too_close_to_tell": 1}, "on_each_pair's_order": {"agree": 1, "disagree": 0}, "mean_difference": 0.195, "mean_absolute_difference_as_percent_of_the_mean_size": 54.9, "mean_absolute_difference_in_changes_between_members_as_percent_of_their_mean_size": 41.2}}}]}